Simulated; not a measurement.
{"material": "Pmc2₁ InGaN₂(100) [wurtzite (11-20)] on Fm-3m K₂Te(110)", "family": "junctions of semiconductors and insulators", "design": {"substrate": "K2Te", "film": "InGaN2", "fit": 1}, "method": "One abrupt interface between two stoichiometric slabs in vacuum, at 0 K, with the film strained to the substrate. Indices are on the axes of each space group's standard setting. Each crystal was relaxed beforehand in r²SCAN+rVV10 in VASP. The learned potential PET-MAD ranked its faces and endings, and with D3 chose the arrangement, and but for magnetic metals and some other magnets set the film's thinning and inner displacements and each slab's far face, which DFT holds as they are. r²SCAN+rVV10 in our DFT code (PAW, 480 eV, dipole correction) relaxed up to 6 Å on each side of the interface, and the same atoms of each slab alone, for up to three pairs of endings. The values are those of the pair with the highest work of separation less the cost of its two cuts, which is the potential's less what the bare slabs gain in DFT. Band edges are those of the unstrained bulk crystals in HSE06, plus any spin–orbit shift from r²SCAN in VASP, lined up by the atoms' potentials in each slab's middle, and followed to the interface along any field there.", "check_against_measurements": {"summary": "The valence offsets were compared with published measurements on 103 pairs, whatever face was measured, and the conduction offsets on 40, many of them derived from measured gaps. They were 0.91 and 0.93 eV off (root mean square). Half of the valence offsets were within 0.38 eV, but 19 missed by over 1 eV, and the worst by 3.9 eV. Sorted afterwards, those with a face that is said to be made neutral by a partly filled plane, or with a warning of a field, did no better than predicting no change, and those with a gap of over 6 eV were about 1.2 eV off. The work and the dipole are unchecked. About a fifth of the library was added after this comparison: most of its magnets, ordered alloys and semimetals, every crystal of over 24 atoms, and those with Pr, Nd or a noble gas.", "properties": {"valence offset": {"bar": "missed, with a mean error in a change of 0.92 eV, against a bar of 0.35 and 1.76 for predicting no change", "least_change_taken_as_resolved": "0.95 eV"}, "conduction offset": {"bar": "missed, with a mean error in a change of 0.70 eV, against a bar of 0.35 and 1.42 for predicting no change", "least_change_taken_as_resolved": "0.95 eV"}}}, "known_limit": "Our DFT code often warns that a k-mesh, which is shifted off Γ, lacks the crystal's symmetry. For 107 bulk crystals with that warning, the HSE06 gaps were within 0.1 eV of VASP's. Its effect on the slabs is untested.", "warnings": ["Under this face, InGaN₂'s ordered cell has planes with unlike shares of In and Ga, where a random alloy's are alike. So its bare levels and the values belong to this ordering and ending, and needn't be the alloy's.", "InGaN₂ is a small ordered cell, which stands for a crystal whose mixed atoms are usually disordered. Its gap and band edges may differ from a random one's by a few tenths of an eV.", "Nothing tests how far the two crystals would react in time, or whether this interface could be grown. Other faces, endings or oxygen contents can give very different values."], "caution": "Some of these results are doubtful; see the notes after them.", "substrate": {"formula": "K2Te", "space_group": "Fm-3m", "lattice_lengths_A": [8.131, 8.131, 8.131], "face": "(110)", "cells_in_the_ending": 1, "outer_planes_before_relaxing": "K₂Te, K₂Te at 2.9 Å", "on_the_relaxed_bare_face": "each element's outermost atom lies at a depth of 0.0 Å for K and 0.1 Å for Te", "hse06_gap_eV": 2.78, "r2scan_rvv10_gap_without_spin_orbit_coupling_eV": 2.53, "spin_orbit_coupling_included": true, "bare_ionisation_energy_eV": 4.56, "bare_electron_affinity_eV": 1.78}, "film": {"formula": "InGaN2", "space_group": "Pmc2_1", "lattice_lengths_A": [3.341, 5.848, 5.45], "face": "(100)", "cells_in_the_ending": 1, "outer_planes_before_relaxing": "In₂N₂, Ga₂N₂ at 1.7 Å", "on_the_relaxed_bare_face": "each element's outermost atom lies at a depth of 0.0 Å for N, 0.1 Å for In and 1.6 Å for Ga", "note": "The lattice lengths are the unstrained crystal's, and the bare levels the strained film's.", "hse06_gap_eV": 1.59, "r2scan_rvv10_gap_without_spin_orbit_coupling_eV": 0.82, "spin_orbit_coupling_included": true, "bare_ionisation_energy_eV": 5.47, "bare_electron_affinity_eV": 3.87}, "fit": "3 cells of InGaN₂(100) on 2 of K₂Te(110), with [010] along [1-10], in 93.5 Å² and 210 atoms; the film is strained by −0.5% and −1.7% in the plane and +1.0% along its normal", "values": {"valence_offset_eV": -0.04, "conduction_offset_eV": -1.22, "work_of_separation_J_per_m2": 0.66, "shortest_distance_across_A": 2.81, "interface_dipole_eV": 0.87, "alignment": "between types I and II, as the two valence edges are nearly level"}, "standard_errors": {}, "definitions": {"valence_offset_eV": "The film's valence edge less the substrate's.", "conduction_offset_eV": "The film's conduction edge less the substrate's.", "work_of_separation_J_per_m2": "The energy to part the interface into two relaxed slabs, with the film still strained.", "shortest_distance_across_A": "The shortest distance between an atom of the substrate and one of the film.", "interface_dipole_eV": "How far joining raises the film's levels against the substrate's, from where a common vacuum level puts them."}, "search": ["the learned potential PET-MAD, with D3's dispersion, relaxed 32 placings of 2 pairs of endings, and has a work of separation of 0.67 J/m² for this one", "K₂Te ends, before relaxing and in one cell of its face, in K₂Te, K₂Te at 2.9 Å", "InGaN₂ ends, before relaxing and in one cell of its face, in In₂N₂, Ga₂N₂ at 1.7 Å", "InGaN₂'s indices are on its ordered cell's axes, and its (100) is the (11-20) face of its parent wurtzite"], "other_endings": ["in the same DFT with InGaN₂ ending in Ga₂N₂, In₂N₂ at 1.7 Å, which ranks 0.07 J/m² behind: valence offset −0.20 eV, conduction offset −1.39 eV, dipole +1.96 eV and work of separation 0.60 J/m², with a bare ionisation energy of 6.71 eV for InGaN₂ and Ga–Te nearest across (its joined cell's furthest atom, of Ga, moved 0.53 Å)"], "bonding": "shortest distance across 2.81 Å (N–K, the film's atom first); contacts within 1.17 times their covalent radii and 0.7 Å of both atoms' shortest: N–K 6.4 per nm² at 2.81–3.20 Å, In–Te 2.1 per nm² at 2.84 Å, In–K 4.3 per nm² at 3.32–3.52 Å", "structure": {"cell_A": [[5.75, 0.0, 0.0], [0.0, 16.262, 0.0], [0.0, 0.0, 56.0]], "symbols": "K K Te K K Te K K Te K K Te K K Te K K Te K K Te K K Te K K Te K K Te K K Te K K Te K K Te K K Te Ga Ga N N In In N N Ga Ga N N In In N N Ga Ga N N In In N N Ga Ga N N In In N N Ga Ga N N In In N N Ga Ga N N In In N N Ga Ga N N In In N N Ga Ga N N In In N N Ga Ga N N In In N N Ga Ga N N In In N N Ga Ga N N In In N N Ga Ga N N In In N N Ga Ga N N In In N N Ga Ga N N In In N N Ga Ga N N In In N N Ga Ga N N In In N N Ga Ga N N In In N N Ga Ga N N In In N N Ga Ga N N In In N N Ga Ga N N In In N N Ga Ga N N In In N N", "substrate_atoms": 42, "positions_from_the_learned_potential_A": [[2.87, 1.87, 7.29], [2.87, 6.26, 7.28], [5.74, 16.26, 7.35], [5.75, 6.09, 10.12], [5.75, 2.04, 10.12], [2.87, 4.07, 10.03], [2.87, 2.03, 12.95], [2.87, 6.1, 12.95], [0.0, 0.0, 12.95], [0.0, 6.1, 15.82], [0.0, 2.03, 15.82], [2.87, 4.07, 15.82], [2.87, 2.03, 18.7], [2.87, 6.1, 18.7], [0.0, 0.0, 18.7], [5.56, 6.14, 21.58], [5.41, 2.19, 21.4], [2.58, 4.08, 21.57], [1.85, 1.71, 24.35], [2.91, 5.4, 24.76], [4.65, 0.05, 23.95], [2.87, 10.0, 7.29], [2.87, 14.39, 7.28], [5.74, 8.13, 7.35], [5.75, 14.22, 10.12], [5.75, 10.18, 10.12], [2.87, 12.2, 10.03], [2.87, 10.16, 12.95], [2.87, 14.23, 12.95], [0.0, 8.13, 12.95], [0.0, 14.23, 15.82], [0.0, 10.16, 15.82], [2.87, 12.2, 15.82], [2.87, 10.16, 18.7], [2.87, 14.23, 18.7], [0.0, 8.13, 18.7], [0.17, 14.26, 21.57], [0.32, 10.33, 21.39], [3.15, 12.22, 21.57], [3.88, 9.85, 24.34], [2.8, 13.52, 24.76], [1.09, 8.2, 23.94], [3.56, 4.02, 48.38], [2.15, 1.31, 48.38], [3.72, 5.81, 48.71], [1.98, 3.1, 48.72], [4.76, 1.2, 47.04], [0.94, 3.91, 47.04], [4.64, 3.36, 46.93], [1.06, 6.07, 46.94], [3.76, 3.94, 45.25], [1.94, 1.23, 45.25], [3.71, 5.87, 45.3], [1.99, 3.16, 45.3], [4.72, 1.21, 43.6], [0.98, 3.93, 43.6], [4.65, 3.38, 43.6], [1.05, 6.09, 43.6], [3.78, 3.93, 41.91], [1.92, 1.22, 41.91], [3.69, 5.86, 41.91], [2.01, 3.16, 41.91], [4.72, 1.21, 40.22], [0.98, 3.93, 40.23], [4.65, 3.38, 40.22], [1.05, 6.09, 40.22], [3.78, 3.93, 38.54], [1.92, 1.22, 38.54], [3.69, 5.86, 38.54], [2.01, 3.16, 38.54], [4.72, 1.21, 36.85], [0.98, 3.93, 36.85], [4.65, 3.38, 36.85], [1.05, 6.09, 36.85], [3.78, 3.93, 35.16], [1.92, 1.22, 35.16], [3.69, 5.86, 35.16], [2.01, 3.16, 35.16], [4.72, 1.21, 33.47], [0.98, 3.93, 33.48], [4.65, 3.38, 33.47], [1.05, 6.09, 33.47], [3.78, 3.93, 31.79], [1.92, 1.22, 31.79], [3.69, 5.86, 31.79], [2.01, 3.16, 31.79], [4.71, 1.2, 30.05], [0.96, 3.94, 30.15], [4.63, 3.38, 30.08], [1.08, 6.1, 30.11], [3.73, 3.93, 28.38], [1.91, 1.21, 28.45], [3.76, 5.88, 28.35], [1.98, 3.15, 28.44], [4.64, 1.24, 26.54], [0.65, 3.92, 27.02], [4.44, 3.36, 26.65], [1.11, 5.93, 26.83], [3.56, 9.44, 48.38], [2.15, 6.73, 48.38], [3.72, 11.24, 48.71], [1.98, 8.52, 48.72], [4.76, 6.62, 47.04], [0.94, 9.33, 47.04], [4.64, 8.78, 46.93], [1.06, 11.49, 46.94], [3.76, 9.36, 45.25], [1.94, 6.65, 45.25], [3.71, 11.29, 45.3], [1.99, 8.59, 45.3], [4.72, 6.64, 43.6], [0.98, 9.35, 43.6], [4.65, 8.8, 43.6], [1.05, 11.52, 43.6], [3.78, 9.35, 41.91], [1.92, 6.65, 41.91], [3.69, 11.28, 41.91], [2.01, 8.58, 41.91], [4.72, 6.64, 40.22], [0.98, 9.35, 40.23], [4.65, 8.8, 40.22], [1.05, 11.52, 40.22], [3.78, 9.35, 38.54], [1.92, 6.65, 38.54], [3.69, 11.28, 38.54], [2.01, 8.58, 38.54], [4.72, 6.64, 36.85], [0.98, 9.35, 36.85], [4.65, 8.8, 36.85], [1.05, 11.52, 36.85], [3.78, 9.35, 35.16], [1.92, 6.65, 35.16], [3.69, 11.28, 35.16], [2.01, 8.58, 35.16], [4.72, 6.64, 33.47], [0.98, 9.35, 33.48], [4.65, 8.8, 33.47], [1.05, 11.52, 33.47], [3.78, 9.35, 31.79], [1.92, 6.65, 31.79], [3.69, 11.28, 31.79], [2.01, 8.58, 31.79], [4.74, 6.63, 30.12], [1.0, 9.34, 30.05], [4.67, 8.79, 30.13], [1.08, 11.51, 30.08], [3.8, 9.34, 28.45], [1.98, 6.62, 28.41], [3.73, 11.28, 28.45], [2.03, 8.56, 28.33], [5.01, 6.89, 26.91], [1.07, 9.37, 26.54], [4.72, 8.92, 26.83], [1.27, 11.49, 26.65], [3.56, 14.86, 48.38], [2.15, 12.15, 48.38], [3.72, 0.39, 48.71], [1.98, 13.94, 48.72], [4.76, 12.04, 47.04], [0.94, 14.75, 47.04], [4.64, 14.2, 46.93], [1.06, 0.64, 46.94], [3.76, 14.78, 45.25], [1.94, 12.07, 45.25], [3.71, 0.45, 45.3], [1.99, 14.01, 45.3], [4.72, 12.06, 43.6], [0.98, 14.78, 43.6], [4.65, 14.22, 43.6], [1.05, 0.67, 43.6], [3.78, 14.77, 41.91], [1.92, 12.07, 41.91], [3.69, 0.44, 41.91], [2.01, 14.0, 41.91], [4.72, 12.06, 40.22], [0.98, 14.78, 40.23], [4.65, 14.22, 40.22], [1.05, 0.67, 40.22], [3.78, 14.77, 38.54], [1.92, 12.07, 38.54], [3.69, 0.44, 38.54], [2.01, 14.0, 38.54], [4.72, 12.06, 36.85], [0.98, 14.78, 36.85], [4.65, 14.22, 36.85], [1.05, 0.67, 36.85], [3.78, 14.77, 35.16], [1.92, 12.07, 35.16], [3.69, 0.44, 35.16], [2.01, 14.0, 35.16], [4.72, 12.06, 33.47], [0.98, 14.78, 33.48], [4.65, 14.22, 33.47], [1.05, 0.67, 33.47], [3.78, 14.77, 31.79], [1.92, 12.07, 31.79], [3.69, 0.44, 31.79], [2.01, 14.0, 31.79], [4.75, 12.07, 30.16], [0.97, 14.76, 30.12], [4.63, 14.23, 30.11], [1.04, 0.66, 30.13], [3.73, 14.75, 28.41], [1.98, 12.06, 28.38], [3.69, 0.43, 28.33], [1.95, 14.01, 28.35], [5.06, 12.05, 27.03], [0.7, 15.02, 26.9], [4.61, 14.06, 26.84], [1.0, 0.79, 26.83]], "relaxed_positions_A": [[2.87, 1.87, 7.29], [2.87, 6.26, 7.28], [5.74, 16.26, 7.35], [5.75, 6.09, 10.12], [5.75, 2.04, 10.12], [2.87, 4.07, 10.03], [2.87, 2.03, 12.95], [2.87, 6.1, 12.95], [0.0, 0.0, 12.95], [0.0, 6.1, 15.82], [0.0, 2.03, 15.82], [2.87, 4.07, 15.82], [2.87, 2.03, 18.7], [2.87, 6.1, 18.7], [0.0, 0.0, 18.7], [5.56, 6.14, 21.57], [5.42, 2.18, 21.37], [2.59, 4.08, 21.58], [1.84, 1.73, 24.33], [2.92, 5.41, 24.76], [4.64, 0.06, 23.96], [2.87, 10.0, 7.29], [2.87, 14.39, 7.28], [5.74, 8.13, 7.35], [5.75, 14.22, 10.12], [5.75, 10.18, 10.12], [2.87, 12.2, 10.03], [2.87, 10.16, 12.95], [2.87, 14.23, 12.95], [0.0, 8.13, 12.95], [0.0, 14.23, 15.82], [0.0, 10.16, 15.82], [2.87, 12.2, 15.82], [2.87, 10.16, 18.7], [2.87, 14.23, 18.7], [0.0, 8.13, 18.7], [0.18, 14.27, 21.57], [0.31, 10.32, 21.36], [3.14, 12.21, 21.58], [3.88, 9.87, 24.33], [2.79, 13.53, 24.76], [1.08, 8.2, 23.96], [3.56, 4.02, 48.4], [2.15, 1.31, 48.4], [3.72, 5.82, 48.73], [1.99, 3.11, 48.73], [4.76, 1.2, 47.06], [0.95, 3.91, 47.06], [4.65, 3.36, 46.95], [1.06, 6.07, 46.95], [3.77, 3.94, 45.27], [1.94, 1.23, 45.27], [3.71, 5.88, 45.32], [2.0, 3.17, 45.32], [4.73, 1.22, 43.61], [0.98, 3.94, 43.62], [4.66, 3.39, 43.61], [1.05, 6.1, 43.61], [3.79, 3.93, 41.93], [1.93, 1.23, 41.93], [3.69, 5.87, 41.93], [2.02, 3.16, 41.93], [4.73, 1.22, 40.24], [0.98, 3.94, 40.24], [4.66, 3.39, 40.24], [1.05, 6.1, 40.24], [3.79, 3.93, 38.55], [1.93, 1.23, 38.55], [3.69, 5.87, 38.55], [2.02, 3.16, 38.55], [4.73, 1.22, 36.86], [0.98, 3.94, 36.87], [4.66, 3.39, 36.86], [1.05, 6.1, 36.86], [3.79, 3.93, 35.18], [1.93, 1.23, 35.18], [3.69, 5.87, 35.18], [2.02, 3.16, 35.18], [4.73, 1.22, 33.49], [0.98, 3.94, 33.49], [4.66, 3.39, 33.49], [1.05, 6.1, 33.49], [3.79, 3.93, 31.8], [1.93, 1.23, 31.8], [3.69, 5.87, 31.8], [2.02, 3.16, 31.8], [4.71, 1.2, 30.06], [0.96, 3.95, 30.16], [4.64, 3.38, 30.1], [1.08, 6.1, 30.13], [3.74, 3.93, 28.4], [1.91, 1.21, 28.46], [3.75, 5.88, 28.36], [1.99, 3.15, 28.46], [4.64, 1.23, 26.55], [0.67, 3.91, 27.02], [4.45, 3.36, 26.67], [1.09, 5.93, 26.85], [3.56, 9.44, 48.4], [2.15, 6.73, 48.4], [3.72, 11.24, 48.73], [1.99, 8.53, 48.73], [4.76, 6.63, 47.06], [0.95, 9.33, 47.06], [4.65, 8.79, 46.95], [1.06, 11.49, 46.95], [3.77, 9.36, 45.27], [1.94, 6.66, 45.27], [3.71, 11.3, 45.32], [2.0, 8.59, 45.32], [4.73, 6.64, 43.61], [0.98, 9.36, 43.62], [4.66, 8.81, 43.61], [1.05, 11.52, 43.61], [3.79, 9.35, 41.93], [1.93, 6.65, 41.93], [3.69, 11.29, 41.93], [2.02, 8.59, 41.93], [4.73, 6.64, 40.24], [0.98, 9.36, 40.24], [4.66, 8.81, 40.24], [1.05, 11.52, 40.24], [3.79, 9.35, 38.55], [1.93, 6.65, 38.55], [3.69, 11.29, 38.55], [2.02, 8.59, 38.55], [4.73, 6.64, 36.86], [0.98, 9.36, 36.87], [4.66, 8.81, 36.86], [1.05, 11.52, 36.86], [3.79, 9.35, 35.18], [1.93, 6.65, 35.18], [3.69, 11.29, 35.18], [2.02, 8.59, 35.18], [4.73, 6.64, 33.49], [0.98, 9.36, 33.49], [4.66, 8.81, 33.49], [1.05, 11.52, 33.49], [3.79, 9.35, 31.8], [1.93, 6.65, 31.8], [3.69, 11.29, 31.8], [2.02, 8.59, 31.8], [4.74, 6.63, 30.12], [1.0, 9.34, 30.06], [4.67, 8.79, 30.15], [1.08, 11.51, 30.1], [3.8, 9.34, 28.46], [1.97, 6.62, 28.42], [3.72, 11.28, 28.46], [2.02, 8.56, 28.34], [4.99, 6.88, 26.9], [1.08, 9.36, 26.55], [4.72, 8.92, 26.85], [1.26, 11.49, 26.67], [3.56, 14.87, 48.4], [2.15, 12.15, 48.4], [3.72, 0.4, 48.73], [1.99, 13.95, 48.73], [4.76, 12.05, 47.06], [0.95, 14.76, 47.06], [4.65, 14.21, 46.95], [1.06, 0.65, 46.95], [3.77, 14.78, 45.27], [1.94, 12.08, 45.27], [3.71, 0.46, 45.32], [2.0, 14.01, 45.32], [4.73, 12.06, 43.61], [0.98, 14.78, 43.62], [4.66, 14.23, 43.61], [1.05, 0.68, 43.61], [3.79, 14.78, 41.93], [1.93, 12.07, 41.93], [3.69, 0.45, 41.93], [2.02, 14.01, 41.93], [4.73, 12.06, 40.24], [0.98, 14.78, 40.24], [4.66, 14.23, 40.24], [1.05, 0.68, 40.24], [3.79, 14.78, 38.55], [1.93, 12.07, 38.55], [3.69, 0.45, 38.55], [2.02, 14.01, 38.55], [4.73, 12.06, 36.86], [0.98, 14.78, 36.87], [4.66, 14.23, 36.86], [1.05, 0.68, 36.86], [3.79, 14.78, 35.18], [1.93, 12.07, 35.18], [3.69, 0.45, 35.18], [2.02, 14.01, 35.18], [4.73, 12.06, 33.49], [0.98, 14.78, 33.49], [4.66, 14.23, 33.49], [1.05, 0.68, 33.49], [3.79, 14.78, 31.8], [1.93, 12.07, 31.8], [3.69, 0.45, 31.8], [2.02, 14.01, 31.8], [4.75, 12.08, 30.16], [0.97, 14.77, 30.12], [4.64, 14.23, 30.13], [1.04, 0.66, 30.15], [3.74, 14.75, 28.42], [1.98, 12.06, 28.4], [3.69, 0.43, 28.34], [1.96, 14.02, 28.36], [5.04, 12.04, 27.02], [0.72, 15.01, 26.9], [4.62, 14.06, 26.86], [1.0, 0.79, 26.85]], "largest_force_eV_per_A": 0.041}, "notes_on_the_results": {"warnings": ["The joined cell has rearranged, moving an atom of Te in K₂Te by 1.2 Å, and another search could end elsewhere."]}, "run_times": ["structure search with the learned potential PET-MAD and D3 (210 atoms): 412 s on 16 vCPUs (AMD EPYC).", "r²SCAN+rVV10 potentials and edges of a bulk crystal in our DFT code, 2 runs (3 to 8 atoms): 4 to 7 s each on 16 vCPUs (AMD EPYC).", "HSE06 band edges of a bulk crystal in our DFT code, 2 runs (3 to 8 atoms): 6 to 22 s each on 16 vCPUs (AMD EPYC).", "r²SCAN+rVV10 relaxation of a slab in our DFT code, 5 runs (42 to 210 atoms): 28 to 991 s each on 16 vCPUs (AMD EPYC).", "r²SCAN+rVV10 single point of a slab in our DFT code, 5 runs (42 to 210 atoms): 32 to 471 s each on 16 vCPUs (AMD EPYC)."]}